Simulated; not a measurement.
{"material": "Fdd2 Au₂O₃(010) on R-3 CaSnF₆(01-12)", "family": "junctions of semiconductors and insulators", "design": {"substrate": "CaSnF6", "film": "Au2O3", "fit": 1}, "method": "One abrupt interface between two stoichiometric slabs in vacuum, at 0 K, with the film strained to the substrate. Indices are on the axes of each space group's standard setting. Each crystal was relaxed beforehand in r²SCAN+rVV10 in VASP. The learned potential PET-MAD ranked its faces and endings, and with D3 chose the arrangement, and but for magnetic metals and some other magnets set the film's thinning and inner displacements and each slab's far face, which DFT holds as they are. r²SCAN+rVV10 in our DFT code (PAW, 480 eV, dipole correction) relaxed up to 6 Å on each side of the interface, and the same atoms of each slab alone, for up to three pairs of endings. The values are those of the pair with the highest work of separation less the cost of its two cuts, which is the potential's less what the bare slabs gain in DFT. Band edges are those of the unstrained bulk crystals in HSE06, plus any spin–orbit shift from r²SCAN in VASP, lined up by the atoms' potentials in each slab's middle, and followed to the interface along any field there.", "check_against_measurements": {"summary": "The valence offsets were compared with published measurements on 103 pairs, whatever face was measured, and the conduction offsets on 40, many of them derived from measured gaps. They were 0.91 and 0.93 eV off (root mean square). Half of the valence offsets were within 0.38 eV, but 19 missed by over 1 eV, and the worst by 3.9 eV. Sorted afterwards, those with a face that is said to be made neutral by a partly filled plane, or with a warning of a field, did no better than predicting no change, and those with a gap of over 6 eV were about 1.2 eV off. The work and the dipole are unchecked. About a fifth of the library was added after this comparison: most of its magnets, ordered alloys and semimetals, every crystal of over 24 atoms, and those with Pr, Nd or a noble gas.", "properties": {"valence offset": {"bar": "missed, with a mean error in a change of 0.92 eV, against a bar of 0.35 and 1.76 for predicting no change", "least_change_taken_as_resolved": "0.95 eV"}, "conduction offset": {"bar": "missed, with a mean error in a change of 0.70 eV, against a bar of 0.35 and 1.42 for predicting no change", "least_change_taken_as_resolved": "0.95 eV"}}}, "known_limit": "Our DFT code often warns that a k-mesh, which is shifted off Γ, lacks the crystal's symmetry. For 107 bulk crystals with that warning, the HSE06 gaps were within 0.1 eV of VASP's. Its effect on the slabs is untested.", "warnings": ["Nothing tests how far the two crystals would react in time, or whether this interface could be grown. Other faces, endings or oxygen contents can give very different values."], "caution": "Some of these results are doubtful; see the notes after them.", "substrate": {"formula": "CaSnF6", "space_group": "R-3", "lattice_lengths_A": [5.176, 5.176, 15.222], "face": "(01-12)", "cells_in_the_ending": 1, "outer_planes_before_relaxing": "F, F₂ at 1.2 Å, CaSn at 1.8 Å, F₂ at 2.4 Å (the cut goes through a plane of F₂, and leaves it partly filled, with F)", "on_the_relaxed_bare_face": "each element's outermost atom lies at a depth of 0.0 Å for F, 1.7 Å for Sn and 1.8 Å for Ca", "hse06_gap_eV": 7.97, "r2scan_rvv10_gap_without_spin_orbit_coupling_eV": 6.47, "spin_orbit_coupling_included": true, "bare_ionisation_energy_eV": 11.69, "bare_electron_affinity_eV": 3.72}, "film": {"formula": "Au2O3", "space_group": "Fdd2", "lattice_lengths_A": [10.542, 12.862, 3.847], "face": "(010)", "cells_in_the_ending": 1, "outer_planes_before_relaxing": "O, Au at 0.5 Å, O at 1.1 Å, Au at 1.6 Å", "on_the_relaxed_bare_face": "each element's outermost atom lies at a depth of 0.0 Å for O and 0.5 Å for Au", "note": "The lattice lengths are the unstrained crystal's, and the bare levels the strained film's.", "hse06_gap_eV": 2.5, "r2scan_rvv10_gap_without_spin_orbit_coupling_eV": 1.28, "spin_orbit_coupling_included": true, "bare_ionisation_energy_eV": 7.55, "bare_electron_affinity_eV": 5.05}, "fit": "3 cells of Au₂O₃(010) on 2 of CaSnF₆(01-12), with [103] along [20-2-1], in 61.0 Å² and 185 atoms; the film is strained by +2.1% and −1.8% in the plane and +0.1% along its normal", "values": {"valence_offset_eV": 3.47, "conduction_offset_eV": -2.0, "work_of_separation_J_per_m2": 0.79, "shortest_distance_across_A": 2.06, "interface_dipole_eV": -0.67, "alignment": "straddling (type I), with the lower conduction edge in Au₂O₃ and the higher valence edge in Au₂O₃"}, "standard_errors": {}, "definitions": {"valence_offset_eV": "The film's valence edge less the substrate's.", "conduction_offset_eV": "The film's conduction edge less the substrate's.", "work_of_separation_J_per_m2": "The energy to part the interface into two relaxed slabs, with the film still strained.", "shortest_distance_across_A": "The shortest distance between an atom of the substrate and one of the film.", "interface_dipole_eV": "How far joining raises the film's levels against the substrate's, from where a common vacuum level puts them."}, "search": ["the learned potential PET-MAD, with D3's dispersion, relaxed 32 placings, and has a work of separation of 0.81 J/m² for this one", "CaSnF₆ ends, before relaxing and in one cell of its face, in F, F₂ at 1.2 Å, CaSn at 1.8 Å, F₂ at 2.4 Å (the cut goes through a plane of F₂, and leaves it partly filled, with F)", "Au₂O₃ ends, before relaxing and in one cell of its face, in O, Au at 0.5 Å, O at 1.1 Å, Au at 1.6 Å"], "other_endings": [], "bonding": "shortest distance across 2.06 Å (Au–F, the film's atom first); contacts within 1.17 times their covalent radii and 0.7 Å of both atoms' shortest: Au–F 3.3 per nm² at 2.06–2.12 Å, O–Ca 3.3 per nm² at 2.42–2.43 Å", "structure": {"cell_A": [[5.176, 5.889, 0.0], [-5.176, 5.889, 0.0], [0.0, 0.0, 56.0]], "symbols": "F F F Ca Sn F F F F F F Ca Sn F F F F F F Ca Sn F F F F F F Ca Sn F F F F F F Ca Sn F F F F F F Ca Sn F F F F F F Ca Sn F F F F F F Ca Sn F F F F F F Ca Sn F F F F F F Ca Sn F F F O Au O Au O O Au O Au O O Au O Au O O Au O Au O O Au O Au O O Au O Au O O Au O Au O O Au O Au O O Au O Au O O Au O Au O O Au O Au O O Au O Au O O Au O Au O O Au O Au O O Au O Au O O Au O Au O O Au O Au O O Au O Au O O Au O Au O O Au O Au O O Au O Au O", "substrate_atoms": 80, "positions_from_the_learned_potential_A": [[-1.66, 5.85, 7.36], [1.76, 3.86, 8.48], [-4.14, 6.58, 8.54], [0.06, 2.58, 9.17], [2.65, 5.56, 9.05], [-0.99, 10.34, 9.67], [-1.74, 7.27, 9.71], [1.89, 5.27, 10.86], [0.81, 2.3, 11.22], [-0.8, 6.19, 12.4], [-1.59, 8.91, 12.41], [2.59, 4.95, 12.99], [0.0, 2.01, 12.99], [-3.58, 6.89, 13.58], [0.8, 3.71, 13.59], [-0.79, 7.59, 14.78], [3.38, 4.59, 15.07], [1.79, 2.58, 16.26], [0.99, 5.29, 16.27], [0.0, 1.34, 16.86], [2.59, 4.28, 16.86], [-0.99, 9.16, 17.45], [-1.79, 5.99, 17.45], [1.79, 3.98, 18.64], [0.79, 0.97, 18.93], [-0.8, 10.74, 20.12], [-1.6, 7.57, 20.13], [2.59, 3.61, 20.72], [0.0, 0.67, 20.72], [1.64, 5.57, 21.25], [0.79, 2.39, 21.31], [-0.56, 6.25, 22.59], [-1.83, 9.34, 22.81], [-3.5, 7.25, 23.89], [1.01, 3.96, 24.29], [-0.1, 0.3, 24.81], [-2.52, 8.82, 24.55], [-0.92, 7.79, 24.92], [3.32, 4.67, 25.34], [-3.13, 8.03, 26.31], [3.51, 5.85, 7.36], [1.76, 9.75, 8.48], [1.03, 6.58, 8.54], [0.06, 8.47, 9.17], [-2.53, 5.56, 9.05], [-0.99, 4.45, 9.67], [3.44, 7.27, 9.71], [-3.29, 5.27, 10.86], [0.81, 8.19, 11.22], [4.38, 6.19, 12.4], [-1.59, 3.02, 12.41], [-2.59, 4.95, 12.99], [0.0, 7.9, 12.99], [1.6, 6.89, 13.58], [0.8, 9.6, 13.59], [-0.79, 1.7, 14.78], [-1.79, 4.59, 15.07], [1.79, 8.46, 16.26], [-4.18, 5.29, 16.27], [0.0, 7.23, 16.86], [-2.59, 4.28, 16.86], [-0.99, 3.27, 17.45], [3.39, 5.99, 17.45], [-3.38, 3.98, 18.64], [0.79, 6.86, 18.93], [-0.8, 4.85, 20.12], [3.58, 7.57, 20.13], [-2.59, 3.61, 20.72], [0.0, 6.56, 20.72], [-3.57, 5.55, 21.29], [0.74, 8.31, 21.28], [4.49, 6.28, 22.58], [-2.17, 2.8, 22.72], [1.67, 7.19, 24.78], [0.67, 9.95, 24.11], [-0.08, 5.75, 24.96], [2.35, 9.02, 24.51], [-1.11, 2.36, 25.12], [-2.02, 4.92, 24.4], [-3.18, 3.82, 26.36], [-0.74, 8.89, 48.64], [0.49, 7.47, 48.12], [1.87, 6.1, 47.83], [-1.91, 9.25, 47.11], [-0.55, 6.71, 46.49], [2.04, 3.69, 45.48], [0.67, 6.15, 44.99], [-0.7, 8.8, 44.41], [-2.09, 6.14, 43.84], [1.71, 5.62, 43.36], [-0.88, 6.6, 42.26], [0.5, 5.14, 41.79], [1.88, 7.8, 41.2], [-1.92, 7.1, 40.61], [-0.53, 8.55, 40.14], [-3.12, 7.57, 39.04], [0.67, 8.09, 38.57], [-0.71, 6.82, 37.98], [-2.09, 8.09, 37.39], [1.71, 7.59, 36.92], [-0.88, 8.57, 35.83], [0.5, 7.1, 35.35], [1.88, 5.83, 34.77], [-1.92, 9.07, 34.18], [-0.53, 6.58, 33.71], [2.06, 3.64, 32.61], [0.67, 6.12, 32.12], [-0.71, 8.78, 31.57], [-2.1, 6.13, 30.95], [1.71, 5.62, 30.48], [-0.89, 6.66, 29.4], [0.52, 5.25, 28.83], [1.95, 7.89, 28.37], [-1.91, 7.32, 27.86], [-0.57, 8.7, 27.41], [-0.74, 4.97, 48.64], [0.49, 3.54, 48.12], [1.87, 2.17, 47.83], [-1.91, 5.32, 47.11], [-0.55, 2.78, 46.49], [-3.14, 5.65, 45.48], [0.67, 2.23, 44.99], [-0.7, 4.88, 44.41], [3.09, 8.1, 43.84], [-3.47, 7.59, 43.36], [-0.88, 2.68, 42.26], [0.5, 1.21, 41.79], [1.88, 3.87, 41.2], [-1.92, 3.18, 40.61], [-0.53, 4.62, 40.14], [-3.12, 3.64, 39.04], [0.67, 4.17, 38.57], [-0.71, 2.89, 37.98], [-2.09, 4.16, 37.39], [1.71, 3.66, 36.92], [-0.88, 4.64, 35.83], [0.5, 3.17, 35.35], [-3.3, 7.8, 34.77], [-1.92, 5.14, 34.18], [-0.53, 2.66, 33.71], [-3.12, 5.61, 32.61], [0.67, 2.19, 32.12], [-0.71, 4.86, 31.53], [3.11, 8.09, 30.97], [-3.48, 7.59, 30.47], [-0.83, 2.72, 29.41], [0.51, 1.25, 28.84], [1.89, 4.0, 28.24], [-1.87, 3.34, 27.85], [-0.56, 4.78, 27.23], [-0.74, 1.04, 48.64], [-4.69, 5.5, 48.12], [-3.31, 4.14, 47.83], [3.26, 7.28, 47.11], [-0.55, 10.63, 46.49], [2.04, 7.61, 45.48], [0.67, 10.08, 44.99], [-0.7, 0.95, 44.41], [3.09, 4.17, 43.84], [1.71, 9.55, 43.36], [-0.88, 10.53, 42.26], [0.5, 9.06, 41.79], [-3.3, 5.83, 41.2], [3.26, 5.14, 40.61], [-0.53, 0.7, 40.14], [2.06, 5.61, 39.04], [-4.51, 6.13, 38.57], [-0.71, 10.75, 37.98], [3.09, 6.12, 37.39], [-3.47, 5.62, 36.92], [4.3, 6.6, 35.83], [0.5, 11.03, 35.35], [-3.3, 3.87, 34.77], [3.26, 7.1, 34.18], [-0.53, 10.51, 33.71], [2.06, 7.57, 32.61], [0.68, 10.04, 32.15], [-0.7, 0.92, 31.55], [3.1, 4.17, 30.98], [1.75, 9.56, 30.54], [-0.85, 10.57, 29.48], [0.53, 9.13, 28.95], [-3.26, 5.92, 28.27], [3.34, 5.23, 27.79], [-0.49, 0.68, 27.21]], "relaxed_positions_A": [[-1.66, 5.85, 7.36], [1.76, 3.86, 8.48], [-4.14, 6.58, 8.54], [0.06, 2.58, 9.17], [2.65, 5.56, 9.05], [-0.99, 10.34, 9.67], [-1.74, 7.27, 9.71], [1.89, 5.27, 10.86], [0.81, 2.3, 11.22], [-0.8, 6.19, 12.4], [-1.59, 8.91, 12.41], [2.59, 4.95, 12.99], [0.0, 2.01, 12.99], [-3.58, 6.89, 13.58], [0.8, 3.71, 13.59], [-0.79, 7.59, 14.78], [3.38, 4.59, 15.07], [1.79, 2.58, 16.26], [0.99, 5.29, 16.27], [0.0, 1.34, 16.86], [2.59, 4.28, 16.86], [-0.99, 9.16, 17.45], [-1.79, 5.99, 17.45], [1.79, 3.98, 18.64], [0.79, 0.97, 18.93], [-0.8, 10.74, 20.12], [-1.6, 7.57, 20.13], [2.59, 3.61, 20.72], [0.0, 0.67, 20.72], [1.65, 5.58, 21.22], [0.78, 2.39, 21.3], [-0.55, 6.27, 22.58], [-1.83, 9.29, 22.78], [-3.52, 7.24, 23.89], [1.02, 3.98, 24.24], [-0.1, 0.28, 24.83], [-2.53, 8.81, 24.53], [-0.94, 7.76, 24.89], [3.33, 4.66, 25.27], [-3.14, 8.09, 26.3], [3.51, 5.85, 7.36], [1.76, 9.75, 8.48], [1.03, 6.58, 8.54], [0.06, 8.47, 9.17], [-2.53, 5.56, 9.05], [-0.99, 4.45, 9.67], [3.44, 7.27, 9.71], [-3.29, 5.27, 10.86], [0.81, 8.19, 11.22], [4.38, 6.19, 12.4], [-1.59, 3.02, 12.41], [-2.59, 4.95, 12.99], [0.0, 7.9, 12.99], [1.6, 6.89, 13.58], [0.8, 9.6, 13.59], [-0.79, 1.7, 14.78], [-1.79, 4.59, 15.07], [1.79, 8.46, 16.26], [-4.18, 5.29, 16.27], [0.0, 7.23, 16.86], [-2.59, 4.28, 16.86], [-0.99, 3.27, 17.45], [3.39, 5.99, 17.45], [-3.38, 3.98, 18.64], [0.79, 6.86, 18.93], [-0.8, 4.85, 20.12], [3.58, 7.57, 20.13], [-2.59, 3.61, 20.72], [0.0, 6.56, 20.72], [-3.56, 5.56, 21.26], [0.73, 8.32, 21.22], [4.49, 6.26, 22.57], [-2.26, 2.72, 22.7], [1.65, 7.2, 24.86], [0.68, 9.95, 24.09], [-0.08, 5.73, 25.03], [2.35, 9.0, 24.51], [-1.11, 2.34, 25.08], [-1.96, 4.87, 24.32], [-3.16, 3.87, 26.33], [-0.73, 8.89, 48.61], [0.5, 7.46, 48.09], [1.88, 6.1, 47.8], [-1.9, 9.24, 47.08], [-0.54, 6.71, 46.46], [2.05, 3.68, 45.44], [0.68, 6.15, 44.96], [-0.69, 8.8, 44.38], [-2.07, 6.14, 43.8], [1.72, 5.62, 43.33], [-0.87, 6.6, 42.23], [0.52, 5.14, 41.76], [1.9, 7.79, 41.17], [-1.91, 7.1, 40.58], [-0.51, 8.55, 40.11], [-3.1, 7.57, 39.01], [0.68, 8.09, 38.54], [-0.69, 6.82, 37.95], [-2.07, 8.08, 37.36], [1.72, 7.58, 36.89], [-0.87, 8.56, 35.79], [0.52, 7.1, 35.32], [1.9, 5.83, 34.73], [-1.91, 9.06, 34.15], [-0.51, 6.58, 33.67], [2.08, 3.64, 32.57], [0.69, 6.13, 32.1], [-0.69, 8.79, 31.56], [-2.08, 6.14, 30.93], [1.73, 5.61, 30.46], [-0.86, 6.65, 29.38], [0.53, 5.24, 28.83], [1.96, 7.92, 28.35], [-1.89, 7.34, 27.84], [-0.57, 8.74, 27.38], [-0.73, 4.97, 48.61], [0.5, 3.54, 48.09], [1.88, 2.17, 47.8], [-1.9, 5.32, 47.08], [-0.54, 2.78, 46.46], [-3.13, 5.65, 45.44], [0.68, 2.23, 44.96], [-0.69, 4.87, 44.38], [3.1, 8.1, 43.8], [-3.45, 7.58, 43.33], [-0.87, 2.67, 42.23], [0.52, 1.21, 41.76], [1.9, 3.87, 41.17], [-1.91, 3.18, 40.58], [-0.51, 4.62, 40.11], [-3.1, 3.64, 39.01], [0.68, 4.16, 38.54], [-0.69, 2.89, 37.95], [-2.07, 4.16, 37.36], [1.72, 3.66, 36.89], [-0.87, 4.64, 35.79], [0.52, 3.17, 35.32], [-3.28, 7.79, 34.73], [-1.91, 5.14, 34.15], [-0.51, 2.66, 33.67], [-3.1, 5.61, 32.57], [0.69, 2.2, 32.09], [-0.7, 4.88, 31.51], [3.12, 8.09, 30.94], [-3.47, 7.57, 30.44], [-0.82, 2.7, 29.39], [0.52, 1.25, 28.81], [1.91, 4.01, 28.26], [-1.85, 3.35, 27.84], [-0.54, 4.78, 27.22], [-0.73, 1.04, 48.61], [-4.67, 5.5, 48.09], [-3.3, 4.13, 47.8], [3.28, 7.28, 47.08], [-0.54, 10.63, 46.46], [2.05, 7.61, 45.44], [0.68, 10.08, 44.96], [-0.69, 0.95, 44.38], [3.1, 4.17, 43.8], [1.72, 9.55, 43.33], [-0.87, 10.53, 42.23], [0.52, 9.06, 41.76], [-3.28, 5.83, 41.17], [3.27, 5.14, 40.58], [-0.51, 0.69, 40.11], [2.08, 5.61, 39.01], [-4.49, 6.13, 38.54], [-0.69, 10.74, 37.95], [3.11, 6.12, 37.36], [-3.45, 5.62, 36.89], [4.31, 6.6, 35.79], [0.52, 11.02, 35.32], [-3.28, 3.87, 34.73], [3.27, 7.1, 34.15], [-0.51, 10.51, 33.67], [2.08, 7.57, 32.57], [0.7, 10.05, 32.12], [-0.69, 0.93, 31.52], [3.11, 4.17, 30.96], [1.76, 9.55, 30.5], [-0.81, 10.56, 29.47], [0.53, 9.14, 28.92], [-3.23, 5.95, 28.23], [3.35, 5.24, 27.77], [-0.48, 0.68, 27.19]], "largest_force_eV_per_A": 0.068}, "notes_on_the_results": {"warnings": ["CaSnF₆'s bare levels, and so the dipole, are those of its partly filled plane, and may be far from a real surface's. So may the line-up, where the crystals hardly bond.", "Alone, the slab of Au₂O₃ has states deep in its gap, as a face that isn't fully reconstructed does. Its bare levels, the dipole and the work may therefore be far from a real surface's, and so may the line-up where the crystals hardly bond.", "The joined cell has rearranged, moving an atom of F in CaSnF₆ by 1.2 Å, and another search could end elsewhere."]}, "run_times": ["structure search with the learned potential PET-MAD and D3 (185 atoms): 669 s on 16 vCPUs (AMD EPYC).", "r²SCAN+rVV10 potentials and edges of a bulk crystal in our DFT code, 2 runs (8 to 10 atoms): 6 to 10 s each on 16 vCPUs (AMD EPYC).", "HSE06 band edges of a bulk crystal in our DFT code, 2 runs (8 to 10 atoms): 7 to 13 s each on 16 vCPUs (AMD EPYC).", "r²SCAN+rVV10 relaxation of a slab in our DFT code, 3 runs (80 to 185 atoms): 63 to 1,272 s each on 16 vCPUs (AMD EPYC, Intel Xeon).", "r²SCAN+rVV10 single point of a slab in our DFT code, 3 runs (80 to 185 atoms): 64 to 366 s each on 16 vCPUs (AMD EPYC, Intel Xeon)."]}